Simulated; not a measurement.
{"property": "local vibrational modes of a defect", "host": "4H-SiC", "formula": "SiC", "defect": "B on a site of Si paired with B on a site of Si", "symbol": "B_Si–B_Si", "charge": "-1", "space_group_of_the_host": "P6_3mc", "series": ["Local modes of B on a site of Si paired with another defect, in 4H-SiC", "Local modes of B_Si–B_Si in 4H-SiC, by charge", "Local modes of B_Si–B_Si(-1) across hosts"], "method": "Every value is calculated by DFT, and not measured, in the plane-wave PAW program VASP 6.6.1, and is in the meta-GGA r²SCAN unless it's under another method's name. The cell has 96 sites, on the lattice of r²SCAN in our DFT code, with one mean-value k-point, a cutoff of 500 eV and the PAW files B_GW, C_GW_new and Si. Its charge has a uniform background, and its forces no correction for that. Each run began with a rough one in PBEsol, from neutral atoms, whose mismatch in charge can set off a BRMIX warning there. The form and spin that it starts from were the lowest at this charge in HSE06, in a search of many sites, shapes and spins in our DFT code, on an earlier build, in which this charge is stable for some Fermi levels. That leaves out states whose carrier spreads into the host's bands. Such a search misses a lower form in about 4% of cases. r²SCAN relaxed that start, and moved each light atom (B#2 and B#1) by ±0.02 Å along three axes. The other force constants began as the perfect supercell's in r²SCAN, with guessed springs for new bonds. Those that a local mode needs were then calculated, by further moves along it, until at least 95% of it lay along calculated moves. That analysis is by our own code. To compare methods, the screened hybrid HSE06 and the GGAs PBEsol and RPBE were each set to relax the defect in that cell, and to move it there along the highest of those modes, up to three (only the highest of a degenerate set), allowing for a small change in their shape. All keep that one lattice. Each method's own would change its values. There is no dispersion term, spin–orbit coupling, temperature or zero-point expansion of the lattice.", "lab_check": "For modes of heavier atoms, r²SCAN passed a check against 45 measured lines in semiconductors, with none in an oxide. It found no mode for one. Its harmonic values of the rest were 2.0% off on average and 9% at worst, and its changes between defects in one host were 8% off, with the right sign in 269 of the 270 that were over 3%. HSE06 was about 2% off, and PBEsol and RPBE 3 to 4% too low. Over both H and heavier atoms, 45 isotope shifts were 4.6% off. Most of the measured lines were read in abstracts, reviews and tables, and no mode in a gap of the host's bands was among them.", "known_error": "In 95 defects in oxides, nitrides and other crystals with wide gaps, a cell of about twice this size changed local modes by 0.5% on average and 2.6% at most, but for one that relaxed otherwise. A 2×2×2 k-mesh changed those of about 120 defects by 0.2% on average and 3% at most. Harder PAW files at 950 eV changed 115 defects' modes by 0.5% on average and 7% at most. Moving every atom changed three defects' by at most 0.2%. A mode near a band's edge can count as local in one cell and not in another, and one can be missed if it's weakly localised, above all in a gap, or if it lies mostly on a displaced neighbour. Under 1,000 cm⁻¹ HSE06's values, which come from its forces, are now and then rough. ", "definitions": "A local mode here lies outside the perfect crystal's phonon bands (over 1% above their top, or in a gap and 2.5% clear of them), and has at least 30% of its kinetic energy on the light atoms and their neighbours. The defect's other atoms may have modes of their own, which are given apart, and only where they were calculated and lie over 2% above the bands. The point group is that of the atoms within about 3 Å of the defect, to 0.05 Å. Modes that it makes degenerate are given as one, at their mean, since the cell's shape and its k-points can split them, and can lower the point group too. Wavenumbers are harmonic unless they're called anharmonic, and are for each element's commonest isotope. Whether a mode shows in infrared absorption or Raman scattering isn't calculated. A light atom's force constants and own wavenumbers are with every other atom held, along its three principal axes, and aren't lines of a spectrum. Its quartiles are those of the wavenumbers among which its kinetic energy along that axis is shared once all atoms move. Inside the host's bands these are rough, since they rest mostly on the perfect crystal's force constants, and are no sharp lines. A small v is a vacancy.", "notes": ["PBEsol has no values, as by our test it relaxed to another structure, or put the unpaired electrons elsewhere.", "RPBE has no values, as by our test it relaxed to another structure, or put the unpaired electrons elsewhere."], "structure_in_r²SCAN": {"shape": "One B lies on a 4-fold site of Si, with 4 C at 1.67 to 1.81 Å. One B lies 0.34 Å from a 4-fold site of Si, with 3 C at 1.65 to 1.67 Å. Those two atoms are 3.36 Å apart.", "point_group": "C1", "atoms_Å": {"B#1": "0.000 0.000 0.000", "B#2": "-1.547 2.985 0.114", "C#3": "-0.137 3.504 -0.574", "C#4": "-2.968 3.506 -0.571", "C#5": "-1.550 2.707 1.758", "C#6": "-1.411 0.643 -0.627", "C#7": "1.431 0.820 -0.587", "C#8": "-0.005 -0.002 1.775", "C#9": "-0.004 -1.704 -0.599", "C#10": "-1.543 0.901 4.355", "Si#11": "1.519 -2.644 0.004"}, "largest_force_left_eV/Å": 0.005}, "electrons_in_r²SCAN": {"net_spin_μB": 1, "moments_in_the_atoms'_spheres_μB": {"C#6": 0.34, "C#9": 0.06}, "least_gap_within_one_spin_at_the_k_point_eV": 1.55, "energies_of_other_net_spins_above_it_unrelaxed_eV": {"3 μB": 3.09}}, "top_of_the_host's_phonon_bands_in_r²SCAN": "956 cm⁻¹, from the force constants of a perfect cell of 160 sites. Those lack the long-range field of the longest longitudinal optical waves, which may lie higher, or in a gap. Without that field a gap among the optical bands can also close, and a mode in it then isn't listed.", "local_modes": [{"r²SCAN_wavenumber_cm⁻¹": 718, "degeneracy": 1, "lies": "in the gap between the host's phonon bands, from 627 to 740 cm⁻¹", "motion": "It's mostly a motion of other atoms, with under a tenth of its kinetic energy on B#2 and B#1.", "shares_of_its_kinetic_energy": {"C#3": 0.33, "C#5": 0.15, "C#10": 0.06, "C#4": 0.06, "C#7": 0.04}, "moves_for_a_longest_of_1": {"B#1": "-0.14 -0.03 0.02", "B#2": "-0.12 -0.19 0.10", "C#3": "0.29 0.89 0.35", "C#4": "-0.27 0.31 0.12", "C#5": "-0.11 -0.66 -0.04", "C#6": "0.06 -0.07 -0.02", "C#7": "0.14 0.25 -0.20", "C#8": "-0.02 0.01 0.10", "C#9": "-0.02 -0.09 -0.02", "C#10": "-0.01 -0.02 0.43"}, "changes_of_bonds_with_those_moves": {"B#2–C#3": 0.59, "B#2–C#4": 0.27, "B#1–C#6": -0.17, "B#1–C#7": 0.43}, "isotopes_in_r²SCAN": [{"change": "¹⁰B in place of ¹¹B at B#2 and B#1", "wavenumber_cm⁻¹": 719, "shift_cm⁻¹": 0.9}, {"change": "¹³C in place of ¹²C at C#3", "wavenumber_cm⁻¹": 711, "shift_cm⁻¹": -7.0}], "by_method_cm⁻¹": {"r²SCAN": 718, "HSE06": 725}, "methods'_range_as_%_of_their_mean": 1.1}, {"r²SCAN_wavenumber_cm⁻¹": 710, "degeneracy": 1, "lies": "in the gap between the host's phonon bands, from 627 to 740 cm⁻¹", "motion": "It's mostly a motion of other atoms, with under a tenth of its kinetic energy on B#2 and B#1.", "shares_of_its_kinetic_energy": {"C#4": 0.35, "C#7": 0.13, "C#8": 0.08, "B#2": 0.03, "C#9": 0.03, "B#1": 0.03, "C#3": 0.02}, "moves_for_a_longest_of_1": {"B#1": "-0.29 0.00 -0.08", "B#2": "-0.27 0.13 -0.06", "C#3": "-0.18 0.19 0.00", "C#4": "0.17 -0.97 -0.17", "C#5": "-0.09 0.17 -0.06", "C#6": "-0.04 0.05 0.02", "C#7": "0.45 0.35 -0.22", "C#8": "-0.07 0.04 0.48", "C#9": "-0.02 -0.28 -0.07", "C#10": "-0.03 0.04 -0.04", "Si#11": "-0.05 0.01 0.02"}, "changes_of_bonds_with_those_moves": {"B#2–C#4": -0.67, "B#1–C#6": -0.23, "B#1–C#7": 0.82, "B#1–C#8": 0.56, "B#1–C#9": 0.26}, "isotopes_in_r²SCAN": [{"change": "¹⁰B in place of ¹¹B at B#2 and B#1", "wavenumber_cm⁻¹": 712, "shift_cm⁻¹": 1.9}, {"change": "¹³C in place of ¹²C at C#4", "wavenumber_cm⁻¹": 705, "shift_cm⁻¹": -4.7}], "by_method_cm⁻¹": {"r²SCAN": 710, "HSE06": 721}, "methods'_range_as_%_of_their_mean": 1.5}, {"r²SCAN_wavenumber_cm⁻¹": 702, "degeneracy": 1, "lies": "in the gap between the host's phonon bands, from 627 to 740 cm⁻¹", "motion": "It's mostly a motion of other atoms, with under a tenth of its kinetic energy on B#2 and B#1.", "shares_of_its_kinetic_energy": {"C#7": 0.18, "C#3": 0.17, "C#4": 0.16, "C#8": 0.12, "B#1": 0.04, "C#9": 0.04, "B#2": 0.03}, "moves_for_a_longest_of_1": {"B#1": "-0.50 0.01 -0.15", "B#2": "0.42 -0.02 0.03", "C#3": "0.04 -0.96 -0.17", "C#4": "0.05 0.92 0.18", "C#5": "0.19 -0.08 -0.02", "C#6": "-0.10 -0.02 -0.01", "C#7": "0.83 0.50 -0.24", "C#8": "-0.17 -0.01 0.79", "C#9": "-0.06 -0.46 -0.13", "C#10": "-0.12 0.07 -0.04", "Si#11": "0.02 0.06 0.00"}, "changes_of_bonds_with_those_moves": {"B#2–C#3": -0.54, "B#2–C#4": 0.55, "B#1–C#6": -0.4, "B#1–C#7": 1.35, "B#1–C#8": 0.94, "B#1–C#9": 0.43}, "isotopes_in_r²SCAN": [{"change": "¹⁰B in place of ¹¹B at B#2 and B#1", "wavenumber_cm⁻¹": 705, "shift_cm⁻¹": 2.5}], "by_method_cm⁻¹": {"r²SCAN": 702, "HSE06": 710}, "methods'_range_as_%_of_their_mean": 1.2}, {"r²SCAN_wavenumber_cm⁻¹": 675, "degeneracy": 1, "lies": "in the gap between the host's phonon bands, from 627 to 740 cm⁻¹", "shares_of_its_kinetic_energy": {"C#8": 0.38, "C#7": 0.23, "B#1": 0.17}, "moves_for_a_longest_of_1": {"B#1": "0.33 0.29 -0.53", "B#2": "-0.06 -0.04 0.04", "C#3": "-0.04 0.04 0.02", "C#4": "-0.07 0.02 0.03", "C#5": "0.00 -0.10 -0.01", "C#6": "0.07 -0.03 0.00", "C#7": "-0.64 -0.37 0.24", "C#8": "0.03 0.05 1.00", "C#9": "0.05 -0.07 -0.08", "C#10": "-0.11 0.06 0.06", "Si#11": "-0.06 -0.01 0.03"}, "changes_of_bonds_with_those_moves": {"B#1–C#6": -0.1, "B#1–C#7": -1.36, "B#1–C#8": 1.53, "B#1–C#9": 0.19}, "isotopes_in_r²SCAN": [{"change": "¹⁰B in place of ¹¹B at B#2 and B#1", "wavenumber_cm⁻¹": 682, "shift_cm⁻¹": 6.8}]}, {"r²SCAN_wavenumber_cm⁻¹": 652, "degeneracy": 1, "lies": "in the gap between the host's phonon bands, from 627 to 740 cm⁻¹", "motion": "It's mostly a motion of other atoms, with under a tenth of its kinetic energy on B#2 and B#1.", "shares_of_its_kinetic_energy": {"C#9": 0.33, "C#6": 0.1, "Si#11": 0.06, "B#1": 0.06}, "moves_for_a_longest_of_1": {"B#1": "0.36 -0.27 0.03", "B#2": "-0.01 0.22 0.08", "C#3": "0.02 0.08 0.00", "C#4": "-0.04 0.09 0.01", "C#5": "0.00 0.13 0.05", "C#6": "0.21 0.43 0.26", "C#7": "-0.06 -0.21 0.05", "C#8": "0.11 -0.14 -0.15", "C#9": "0.05 -0.94 -0.34", "Si#11": "-0.14 0.25 0.01"}, "changes_of_bonds_with_those_moves": {"B#1–C#6": 0.31, "B#1–C#7": -0.33, "B#1–C#8": -0.18, "B#1–C#9": 0.76}, "isotopes_in_r²SCAN": [{"change": "¹⁰B in place of ¹¹B at B#2 and B#1", "wavenumber_cm⁻¹": 655, "shift_cm⁻¹": 3.0}, {"change": "¹³C in place of ¹²C at C#9", "wavenumber_cm⁻¹": 646, "shift_cm⁻¹": -6.9}]}], "light_atoms_in_r²SCAN": [{"atom": "B#2", "neighbours_Å": {"C#3": 1.653, "C#4": 1.661, "C#5": 1.668}, "principal_axes": [{"axis": "0.98 0.09 -0.20", "force_constant_eV/Å²": 21.6, "own_wavenumber_cm⁻¹": 731, "quartiles_cm⁻¹": [530, 770, 900]}, {"axis": "0.21 -0.29 0.93", "force_constant_eV/Å²": 20.7, "own_wavenumber_cm⁻¹": 715, "quartiles_cm⁻¹": [570, 760, 860]}, {"axis": "0.03 -0.95 -0.30", "force_constant_eV/Å²": 9.82, "own_wavenumber_cm⁻¹": 493, "quartiles_cm⁻¹": [340, 470, 530]}]}, {"atom": "B#1", "neighbours_Å": {"C#6": 1.672, "C#7": 1.75, "C#8": 1.775, "C#9": 1.806}, "principal_axes": [{"axis": "-0.91 0.20 -0.37", "force_constant_eV/Å²": 19.2, "own_wavenumber_cm⁻¹": 688, "quartiles_cm⁻¹": [530, 650, 820]}, {"axis": "0.42 0.39 -0.82", "force_constant_eV/Å²": 15.5, "own_wavenumber_cm⁻¹": 620, "quartiles_cm⁻¹": [550, 630, 670]}, {"axis": "0.02 0.90 0.44", "force_constant_eV/Å²": 11.7, "own_wavenumber_cm⁻¹": 538, "quartiles_cm⁻¹": [430, 560, 590]}]}], "bonds_by_method_Å": {"mean from B#2 to C#3, C#4 and C#5": {"r²SCAN": 1.661, "HSE06": 1.655}, "B#1–C#6": {"r²SCAN": 1.672, "HSE06": 1.674}}, "host_crystal": {"primitive_cell_Å": ["3.0779 0.0000 0.0000", "-1.5390 2.6655 0.0000", "0.0000 0.0000 10.0772"], "supercell_matrices": {"96 sites": [[4, 2, 0], [-2, 2, 0], [1, 2, 1]]}}, "run_times": ["r²SCAN relaxation, force constants and local modes, in VASP, in the small cell (96 atoms): 7,837 s on 16 vCPUs (AMD EPYC).", "HSE06 relaxation and displacements, in VASP, in the small cell (96 atoms): 2,360 s on 32 vCPUs (AMD EPYC).", "PBEsol relaxation and displacements, in VASP, in the small cell (96 atoms): 876 s on 16 vCPUs (Intel Xeon).", "RPBE relaxation and displacements, in VASP, in the small cell (96 atoms): 939 s on 16 vCPUs (AMD EPYC).", "r²SCAN single point at another spin, in VASP, in the small cell (96 atoms): 107 s on 16 vCPUs (Intel Xeon)."]}